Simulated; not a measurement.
{"series": "Core-level shifts of the host's atoms around an interstitial guest next to a vacancy of O in α-quartz SiO₂", "what_changes": "the guest and the charge, and with them at times the shape or the kind of site", "about": "These values are gathered from the members' own records, and the series may have further members that aren't given here. A pair of members is compared in the methods that have both. The methods disagree on it if two put it in opposite orders, each by more than any stated margin, and it's otherwise too close to tell if one is within that margin. Signs are counted likewise. A percentage is null where the mean size is within the margin. Agreement between methods doesn't show that they're right.", "quantities": [{"quantity": "the Si 2p shift of the defect's own Si, or else of the one whose bonds it changes most, or if our count of bonds finds none, of the one within 5.5 Å that has the largest initial-state shift, against its own site in the perfect crystal (or, if it's on none, the mean of the sites), in eV", "methods_and_checks": ["Each is a ΔSCF shift in VASP, with a whole core hole, on r²SCAN's structure in a cell of 144 sites, and is positive for a higher binding energy. A small v is a vacancy. This method missed its lab check: r²SCAN's shifts of hosts' atoms were a mean 56% off those measured for the same bonds at surfaces, at interfaces and in films, mostly too large at charged defects and too small at neutral ones, and its shifts of guests were 89% off. That of Si–H in silicon had the wrong sign, and no metal's line was checked. In our tests on a few gas molecules, the frozen core of this PAW file for Si made Si 2p shifts about 10% larger than all-electron ΔSCF's in PySCF with bonds to F or Cl, and about 20% with bonds to O."], "members": [{"member": "v_O–H_i(+1)", "note": "The Si is on or near a site of its own, 1.5 Å from the nearest part of the defect, and has 1 H at 1.47 Å and 3 O at 1.62 Å. Another Si shifts the other way, by +1.76 eV in r²SCAN.", "r²SCAN": -0.03, "HSE06": -0.04, "PBEsol": 0.01}, {"member": "v_O–H_i(-1)", "note": "The Si is on or near a site of its own, 1.2 Å from the nearest part of the defect, and has 1 H at 1.53 Å, 3 O at 1.69 to 1.77 Å and 1 Si at 2.43 Å.", "r²SCAN": -2.72, "HSE06": -2.68, "PBEsol": -2.58}], "agreement": {"margin": 0.1, "all methods": {"on_each_member's_sign": {"agree": 1, "disagree": 0, "too_close_to_tell": 1}, "on_each_pair's_order": {"agree": 1, "disagree": 0}}, "HSE06 against r²SCAN": {"on_each_member's_sign": {"agree": 1, "disagree": 0, "too_close_to_tell": 1}, "on_each_pair's_order": {"agree": 1, "disagree": 0}, "mean_difference": 0.015, "mean_absolute_difference_as_percent_of_the_mean_size": 1.8, "mean_absolute_difference_in_changes_between_members_as_percent_of_their_mean_size": 1.9}, "PBEsol against r²SCAN": {"on_each_member's_sign": {"agree": 1, "disagree": 0, "too_close_to_tell": 1}, "on_each_pair's_order": {"agree": 1, "disagree": 0}, "mean_difference": 0.09, "mean_absolute_difference_as_percent_of_the_mean_size": 6.5, "mean_absolute_difference_in_changes_between_members_as_percent_of_their_mean_size": 3.7}}}, {"quantity": "the O 1s shift of any O that is bonded to H, or else of the defect's own O, or else of the one whose bonds it changes most, or if our count of bonds finds none, of the one within 5.5 Å that has the largest initial-state shift, against its own site in the perfect crystal (or, if it's on none, the mean of the sites), in eV", "methods_and_checks": ["Each is a ΔSCF shift in VASP, with a whole core hole, on r²SCAN's structure in a cell of 144 sites, and is positive for a higher binding energy. A small v is a vacancy. This method missed its lab check: r²SCAN's shifts of hosts' atoms were a mean 56% off those measured for the same bonds at surfaces, at interfaces and in films, mostly too large at charged defects and too small at neutral ones, and its shifts of guests were 89% off. That of Si–H in silicon had the wrong sign, and no metal's line was checked."], "members": [{"member": "v_O–H_i(+1)", "note": "The O is on or near a site of its own, 1.8 Å from the nearest part of the defect, and has 3 Si at 1.77 to 1.82 Å.", "r²SCAN": 3.0, "HSE06": 3.05, "PBEsol": 2.9}, {"member": "v_O–H_i(-1)", "note": "The O is on or near a site of its own, 2.4 Å from the nearest part of the defect, and has 2 Si at 1.59 to 1.77 Å. It was chosen for its initial-state shift.", "r²SCAN": -2.48, "HSE06": -2.5, "PBEsol": -2.38}], "agreement": {"margin": 0.1, "all methods": {"on_each_member's_sign": {"agree": 2, "disagree": 0}, "on_each_pair's_order": {"agree": 1, "disagree": 0}}, "HSE06 against r²SCAN": {"on_each_member's_sign": {"agree": 2, "disagree": 0}, "on_each_pair's_order": {"agree": 1, "disagree": 0}, "mean_difference": 0.015, "mean_absolute_difference_as_percent_of_the_mean_size": 1.3, "mean_absolute_difference_in_changes_between_members_as_percent_of_their_mean_size": 1.3}, "PBEsol against r²SCAN": {"on_each_member's_sign": {"agree": 2, "disagree": 0}, "on_each_pair's_order": {"agree": 1, "disagree": 0}, "mean_difference": 0.0, "mean_absolute_difference_as_percent_of_the_mean_size": 3.6, "mean_absolute_difference_in_changes_between_members_as_percent_of_their_mean_size": 3.6}}}]}